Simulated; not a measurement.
{"reaction": "MoO2F2 + H2 → MoH(O)(OH)F2", "what": "Addition in the gas: the H–H bond of H2 adds across Mo=O, with H going to Mo.", "about": "One reaction of two uncharged molecules in the gas. The first is a precursor for atomic layer or chemical vapour deposition, a fragment of one or the product of its earlier exchanges, and the other a co-reactant, etchant, by-product or radical that it may meet. Such reactions run where doses overlap, and are only analogues of those on a surface. The reaction was listed by rule, so the same pair may react faster in another way, and its molecules may never have been made. Each is taken as a monomer, though some, such as BH3 and many of Al's, dimerise. Formulas show which atoms are joined, and no multiple bonds.", "method": {"program": "PySCF 2.15.1, in Gaussian basis sets with density fitting. Elements beyond Kr have scalar-relativistic core potentials, and lighter ones no relativity.", "search": "The learned potential OrbMol-v2 searched each molecule's shapes, conformers and spins. It sought the path from random guesses with the bonds half made, and by drawing the free molecules together, and followed each saddle down on both sides. Isomers of one complex are taken to interconvert freely.", "structures": "The lowest few forms of each molecule and the lowest path's saddles were relaxed in ωB97X-D3(BJ), in def2-TZVP with def2-SVP on C and H. So were that path's intermediates, and the reactants' complex and the deepest one where the potential binds them by over 34 kJ/mol, in one whole spin. That functional also gave the harmonic vibrations (by finite differences), the dipoles, the Mayer bond orders and the Hirshfeld charges, whose free atoms are spherical, spin-restricted Hartree–Fock ones.", "energies": "Single points on those structures in def2-TZVPD, with no counterpoise correction. ωB97M-V is the main method, and each molecule has the spin that is lowest in it. Open shells are unrestricted, and so is a singlet saddle, pair's complex or molecule with a partly filled d shell, where ωB97X-D3(BJ) finds that lower. Those states were tested for stability only in that functional, from which the others start. The d⁰ molecules of Cr, Ru and Os were tested too, unless a doubt says otherwise, but are taken as open shells only where all four functionals prefer that by 8 kJ/mol or more, since exact exchange favours it. Other singlet molecules are restricted and untested. r²SCAN has no exact exchange, and usually puts barriers too low. Spin–orbit coupling is left out, but for the levels of free O, OH and halogen atoms, which are from separate first-order PBE0 runs in our DFT code.", "CCSD(T)": "On restricted Hartree–Fock orbitals with a frozen core, in def2-TZVPP, plus MP2's change on going to def2-QZVPP. It isn't extrapolated to a complete basis. Transition metals' outer s and p shells, and the d shells of Ga to Br and In to I, are correlated in these valence bases with no counterpoise correction, which overbinds their saddles and complexes (by up to 26 kJ/mol, or 39%, in a few tests in MP2).", "thermal_terms": "Ideal gases at 1 bar, of rigid rotors with unscaled harmonic vibrations, each in one conformer. The entropy of modes under about 100 cm⁻¹ is damped by Grimme's formula. All the methods share these terms.", "rates": "Transition-state theory from the free reactants over each saddle, with Eckart's tunnelling. That is in series with their meeting, as hard spheres 5 Å across, and with the products' parting, by detailed balance with such a meeting (or for a single product, with its falling apart at kT/h). They're forward rates, in the limit of high pressure, with any complex in a steady state. An error of 10 kJ/mol changes one eightfold at 300 °C. The shared entropies' error can be tenfold too, and isn't in the spread."}, "known_errors": ["Against measurements on small molecules, ωB97M-V missed three of our five marks. Its reaction enthalpies are off by 7 kJ/mol on average (8%) in 27 cases with no transition metal, which passed, and by 20 (24%) in 14 with one, which missed. Its 16 rates of abstraction are off threefold on average, which passed. Its 12 other rates are off twentyfold, and their changes between like cases by 106%, which missed. The worst are its only two of transition metals: Ti(NMe2)4 with NH3 is ten million times too slow, for no known reason, and Fe(CO)4 with H2, which changes spin, 20,000 times too fast. Its 20 activation energies are off by 7 kJ/mol (42%), which missed. In that order CCSD(T), which lacks that Ti case, is off by 6%, 16%, elevenfold, eightfold and 21%. Four more cases have no calculated rate. Nearly all the rates are of silanes and germanes, and none is of Mo, W, Ru, Rh or Ir, nor of an exchange between centres, a silylation, an addition to an oxo or a transfer of O.", "In 47 random cases with a rate, most of them small, a separate search from other random starts gave one over ten times higher in 1 (2%), by 300,000 times, and over ten times lower in 2.", "DFT refines only the potential's lowest saddle for a stage, unless that fails. "], "molecules": {"MoO2F2": {"spin": "singlet", "charges_e": ["Mo +1.10"], "dipole_D": 0.82, "symmetry_number": 2}, "H2": {"spin": "singlet", "reacting_bonds": ["H–H 0.76 Å, order 1.00"], "dipole_D": 0.0, "symmetry_number": 2}, "MoH(O)(OH)F2": {"spin": "singlet", "reacting_bonds": ["Mo–H 1.68 Å, order 0.93", "H–O 0.96 Å, order 0.95"], "charges_e": ["Mo +0.98"], "dipole_D": 3.2, "symmetry_number": 1}}, "the_parted_bond_in_the_product": "H–H 2.49 Å, order 0.00", "reaction_enthalpy_at_298_K_kJ_mol": {"ωB97M-V": 45.0, "PW6B95-D3(BJ)": 52.7, "PBE0-D3(BJ)": 45.5, "r²SCAN-D4": 54.9, "CCSD(T)": 64.6, "range": "19.6 kJ/mol, 37% of their mean size", "signs": "agree"}, "of_which_zero_point_kJ_mol": 21.7, "reaction_entropy_at_298_K_J_mol_K": -104.2, "ωB97M-V_reaction_free_energy_at_1_bar_kJ_mol": {"100 °C": 84.0, "200 °C": 94.7, "300 °C": 105.5, "400 °C": 116.2}, "paths": [{"whole_spin": "singlet", "tries": 192, "path": "The lowest found. A lower one may exist.", "stages": [{"saddle_between": "the reactants' complex and the product, by descents in DFT", "imaginary_mode_cm-1": "1666i", "enthalpy_over_the_free_reactants_at_298_K_kJ_mol": {"ωB97M-V": 158.5, "PW6B95-D3(BJ)": 160.1, "PBE0-D3(BJ)": 146.9, "r²SCAN-D4": 148.0, "CCSD(T)": 162.9, "range": "16.0 kJ/mol, 10% of their mean size", "signs": "agree"}, "of_which_zero_point_kJ_mol": 11.1, "entropy_at_298_K_J_mol_K": -112.1, "parting": ["H–H 1.11 Å, order 0.32"], "forming": ["Mo–H 1.85 Å, order 0.62", "H–O 1.21 Å, order 0.42"], "other_bonds_between_the_two": ["Mo–H 1.87 Å, order 0.25"], "charge_on_the_first_reactants_atoms_e": -0.06, "structure_Å": "Mo 0.00 0.00 0.00; F -0.71 -0.30 1.67; F -1.72 -0.18 -0.68; O 1.04 1.43 0.17; O 0.95 -1.29 -0.38; H 0.14 0.74 -1.69; H 0.76 1.38 -1.01"}]}], "rates": {"°C": [100, 200, 300, 400], "log10_rate_constant_cm3_per_molecule_and_s": {"ωB97M-V": [-33.4, -29.1, -26.1, -24.0], "PW6B95-D3(BJ)": [-33.6, -29.2, -26.3, -24.1], "PBE0-D3(BJ)": [-31.7, -27.8, -25.1, -23.1], "r²SCAN-D4": [-31.9, -27.9, -25.2, -23.2], "CCSD(T)": [-34.0, -29.6, -26.5, -24.4], "range": [2.3, 1.8, 1.4, 1.3]}, "ωB97M-V_log10_chance_per_collision": [-24.5, -20.3, -17.4, -15.3], "ωB97M-V_limited_at_300_°C_by": "a saddle", "ωB97M-V_tunnelling_factor_at_the_highest_saddle": [13.0, 3.8, 2.3, 1.8]}, "doubts": ["A single product has to lose its energy in collisions, so at a reactor's low pressure the rate can be far lower, or the product may fall apart in another way."], "run_times": ["search over shapes, conformers and spins, with the learned potential OrbMol-v2, 3 runs (2 to 7 atoms): 12 to 30 s each on 4 vCPUs (AMD EPYC, Intel Xeon).", "ωB97X-D3(BJ) relaxations and vibrations, and single points in four functionals, in PySCF, 2 runs (5 to 7 atoms): 117 to 377 s each on 8 vCPUs (AMD EPYC).", "ωB97X-D3(BJ) relaxations and vibrations, and single points in four functionals, in PySCF (2 atoms): 8 s on 4 vCPUs (AMD EPYC).", "search for a reaction's path, with the learned potential OrbMol-v2, 2 runs (7 atoms): 61 to 262 s each on 16 vCPUs (AMD EPYC, Intel Xeon).", "ωB97X-D3(BJ) saddle search and vibrations, and single points in four functionals, in PySCF (7 atoms): 509 s on 8 vCPUs (AMD EPYC).", "CCSD(T) in a triple-zeta basis, and MP2 in that and a quadruple-zeta one, in PySCF, 3 runs (5 to 7 atoms): 209 to 446 s each on 8 vCPUs (AMD EPYC, Intel Xeon).", "CCSD(T) in a triple-zeta basis, and MP2 in that and a quadruple-zeta one, in PySCF (2 atoms): 4 s on 4 vCPUs (AMD EPYC)."]}